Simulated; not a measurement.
{"material": "Pnma Ca₂Ge(100) on P2₁3 RuSi(100)", "family": "junctions of semiconductors and insulators", "design": {"substrate": "RuSi", "film": "Ca2Ge", "fit": 1}, "method": "One abrupt interface between two stoichiometric slabs in vacuum, at 0 K, with the film strained to the substrate. Indices are on the axes of each space group's standard setting. Each crystal was relaxed beforehand in r²SCAN+rVV10 in VASP. The learned potential PET-MAD ranked its faces and endings, and with D3 chose the arrangement, and but for magnetic metals and some other magnets set the film's thinning and inner displacements and each slab's far face, which DFT holds as they are. r²SCAN+rVV10 in our DFT code (PAW, 480 eV, dipole correction) relaxed up to 6 Å on each side of the interface, and the same atoms of each slab alone, for up to three pairs of endings. The values are those of the pair with the highest work of separation less the cost of its two cuts, which is the potential's less what the bare slabs gain in DFT. A further search with PET-MAD and D3 then tried the film's other turns and mirror images, with the endings that had ranked first. The best placing of each was relaxed in the same way. They're ranked against single points of the first search's leading pair on that build. Another orientation is ranked by its joined cell's energy, as far as that holds with and without the change in the bare film's. A lead of under 0.05 J/m² counts as a tie, or under 0.2 where a cell has rearranged. Band edges are those of the unstrained bulk crystals in HSE06, plus any spin–orbit shift, lined up by the atoms' potentials in each slab's middle, and followed to the interface along any field there. The spin–orbit shifts of RuSi are HSE06's own, on that build. They're how far the whole zone's edges move, against the mean potential, when the coupling is turned on. The spin–orbit shifts of Ca₂Ge are from r²SCAN in VASP.", "check_against_measurements": {"summary": "The valence offsets were compared with published measurements on 103 pairs, whatever face was measured, and the conduction offsets on 40, many of them derived from measured gaps. They were 0.91 and 0.93 eV off (root mean square). Half of the valence offsets were within 0.38 eV, but 19 missed by over 1 eV, and the worst by 3.9 eV. Sorted afterwards, those with a face that is said to be made neutral by a partly filled plane, or with a warning of a field, did no better than predicting no change, and those with a gap of over 6 eV were about 1.2 eV off. The work and the dipole are unchecked. About a fifth of the library was added after this comparison: most of its magnets, ordered alloys and semimetals, every crystal of over 24 atoms, and those with Pr, Nd or a noble gas.", "properties": {"valence offset": {"bar": "missed, with a mean error in a change of 0.92 eV, against a bar of 0.35 and 1.76 for predicting no change", "least_change_taken_as_resolved": "0.95 eV"}, "conduction offset": {"bar": "missed, with a mean error in a change of 0.70 eV, against a bar of 0.35 and 1.42 for predicting no change", "least_change_taken_as_resolved": "0.95 eV"}}}, "warnings": ["Nothing tests how far the two crystals would react in time, or whether this interface could be grown. Other faces, endings or oxygen contents can give very different values."], "caution": "Some of these results are doubtful; see the notes after them.", "substrate": {"formula": "RuSi", "space_group": "P2_13", "lattice_lengths_A": [4.701, 4.701, 4.701], "face": "(100)", "cells_in_the_ending": 1, "outer_planes_before_relaxing": "RuSi, RuSi at 1.1 Å, RuSi at 2.4 Å", "on_the_relaxed_bare_face": "each element's outermost atom lies at a depth of 0.0 Å for Ru and 0.0 Å for Si", "hse06_gap_eV": 0.64, "r2scan_rvv10_gap_without_spin_orbit_coupling_eV": 0.3, "spin_orbit_coupling_included": true, "bare_ionisation_energy_eV": 4.93, "bare_electron_affinity_eV": 4.29}, "film": {"formula": "Ca2Ge", "space_group": "Pnma", "lattice_lengths_A": [7.615, 4.823, 8.999], "face": "(100)", "cells_in_the_ending": 1, "outer_planes_before_relaxing": "Ca, Ca at 1.0 Å, Ge₂ at 1.8 Å, Ca at 2.5 Å (the cut goes through a plane of Ca₂, and leaves it partly filled, with Ca)", "on_the_relaxed_bare_face": "each element's outermost atom lies at a depth of 0.0 Å for Ca and 1.2 Å for Ge", "note": "The lattice lengths are the unstrained crystal's, and the bare levels the strained film's.", "hse06_gap_eV": 0.69, "r2scan_rvv10_gap_without_spin_orbit_coupling_eV": 0.56, "spin_orbit_coupling_included": true, "bare_ionisation_energy_eV": 2.52, "bare_electron_affinity_eV": 1.82}, "fit": "1 cell of Ca₂Ge(100) on 2 of RuSi(100), with [010] along [001], in 44.2 Å² and 116 atoms; the film is strained by +4.5% and −2.5% in the plane and −0.5% along its normal", "values": {"valence_offset_eV": -0.02, "conduction_offset_eV": 0.03, "work_of_separation_J_per_m2": 2.24, "shortest_distance_across_A": 2.66, "interface_dipole_eV": -2.44, "alignment": "between types I and II, as the two valence edges are nearly level"}, "standard_errors": {}, "definitions": {"valence_offset_eV": "The film's valence edge less the substrate's.", "conduction_offset_eV": "The film's conduction edge less the substrate's.", "work_of_separation_J_per_m2": "The energy to part the interface into two relaxed slabs, with the film still strained.", "shortest_distance_across_A": "The shortest distance between an atom of the substrate and one of the film.", "interface_dipole_eV": "How far joining raises the film's levels against the substrate's, from where a common vacuum level puts them."}, "search": ["the learned potential PET-MAD, with D3's dispersion, relaxed 32 placings in its first search and 32 more in its further one, and has a work of separation of 2.35 J/m² for the reported placing", "RuSi ends, before relaxing and in one cell of its face, in RuSi, RuSi at 1.1 Å, RuSi at 2.4 Å", "Ca₂Ge ends, before relaxing and in one cell of its face, in Ca, Ca at 1.0 Å, Ge₂ at 1.8 Å, Ca at 2.5 Å (the cut goes through a plane of Ca₂, and leaves it partly filled, with Ca)"], "other_endings": ["in the same functional, on the earlier build, with the film's [010] along the substrate's [010], which ranks 0.11 J/m² behind: valence offset −0.32 eV, conduction offset −0.27 eV, dipole −2.74 eV and work of separation 2.13 J/m², with Ge–Si nearest across (its joined cell's furthest atom, of Ca, moved 0.78 Å; less sure, for states deep in a bare slab's gap)"], "bonding": "shortest distance across 2.66 Å (Ge–Ru, the film's atom first); contacts within 1.17 times their covalent radii and 0.7 Å of both atoms' shortest: Ge–Ru 4.5 per nm² at 2.66–2.72 Å, Ca–Ru 9.0 per nm² at 2.79–3.10 Å, Ca–Si 13.6 per nm² at 2.92–3.21 Å", "structure": {"cell_A": [[0.0, 4.701, 0.0], [-9.402, 0.0, 0.0], [0.0, 0.0, 60.48]], "symbols": "Ru Si Si Ru Ru Si Si Ru Ru Si Si Ru Ru Si Si Ru Ru Si Si Ru Ru Si Si Ru Ru Si Si Ru Ru Si Si Ru Ru Si Si Ru Ru Si Si Ru Ru Si Si Ru Ru Si Si Ru Ru Si Si Ru Ru Si Si Ru Ru Si Si Ru Ru Si Si Ru Ru Si Si Ru Ru Si Si Ru Ru Si Si Ru Ru Si Si Ru Ca Ca Ge Ge Ca Ca Ca Ca Ge Ge Ca Ca Ca Ca Ge Ge Ca Ca Ca Ca Ge Ge Ca Ca Ca Ca Ge Ge Ca Ca Ca Ca Ge Ge Ca Ca", "substrate_atoms": 80, "positions_from_the_learned_potential_A": [[-4.21, 2.01, 7.88], [-1.82, 2.8, 7.91], [-4.28, 4.34, 8.6], [-1.85, 0.48, 8.76], [-2.86, 2.91, 10.09], [-0.42, 1.94, 10.1], [-2.75, 0.43, 10.97], [-0.55, 4.15, 11.11], [-4.15, 1.79, 12.33], [-1.93, 2.77, 12.48], [-4.29, 4.29, 13.3], [-1.79, 0.56, 13.45], [-2.92, 2.92, 14.67], [-0.41, 1.94, 14.83], [-2.76, 0.41, 15.65], [-0.56, 4.14, 15.8], [-4.14, 1.79, 17.02], [-1.94, 2.76, 17.18], [-4.29, 4.29, 18.0], [-1.79, 0.56, 18.15], [-2.92, 2.92, 19.38], [-0.41, 1.94, 19.53], [-2.76, 0.41, 20.35], [-0.56, 4.14, 20.5], [-4.14, 1.79, 21.73], [-1.94, 2.76, 21.88], [-4.29, 4.29, 22.7], [-1.79, 0.56, 22.86], [-2.92, 2.92, 24.08], [-0.41, 1.94, 24.23], [-2.77, 0.41, 25.06], [-0.58, 4.14, 25.2], [-4.13, 1.79, 26.44], [-1.92, 2.76, 26.59], [-4.3, 4.3, 27.46], [-1.75, 0.57, 27.58], [-2.89, 2.85, 28.78], [-0.48, 1.96, 29.23], [-2.87, 0.4, 29.66], [-0.58, 4.25, 30.15], [-8.91, 2.01, 7.88], [-6.52, 2.8, 7.91], [-8.98, 4.34, 8.6], [-6.55, 0.48, 8.76], [-7.56, 2.91, 10.09], [-5.13, 1.94, 10.1], [-7.45, 0.43, 10.97], [-5.25, 4.15, 11.11], [-8.85, 1.79, 12.33], [-6.64, 2.77, 12.48], [-8.99, 4.29, 13.3], [-6.49, 0.56, 13.45], [-7.62, 2.92, 14.67], [-5.11, 1.94, 14.83], [-7.46, 0.41, 15.65], [-5.27, 4.14, 15.8], [-8.84, 1.79, 17.02], [-6.64, 2.76, 17.18], [-8.99, 4.29, 18.0], [-6.49, 0.56, 18.15], [-7.62, 2.92, 19.38], [-5.11, 1.94, 19.53], [-7.46, 0.41, 20.35], [-5.27, 4.14, 20.5], [-8.84, 1.79, 21.73], [-6.64, 2.76, 21.88], [-8.99, 4.29, 22.7], [-6.49, 0.56, 22.86], [-7.62, 2.92, 24.08], [-5.11, 1.94, 24.23], [-7.47, 0.41, 25.04], [-5.24, 4.15, 25.2], [-8.86, 1.78, 26.4], [-6.66, 2.77, 26.5], [-9.02, 4.26, 27.39], [-6.54, 0.58, 27.45], [-7.65, 2.85, 28.69], [-5.15, 2.03, 28.89], [-7.72, 0.41, 29.53], [-5.28, 4.45, 29.83], [-1.12, 0.11, 52.6], [-4.85, 0.11, 52.11], [-2.86, 2.46, 51.49], [-7.63, 0.11, 51.08], [-9.23, 2.46, 50.42], [-5.73, 2.46, 49.51], [-2.36, 0.11, 49.17], [-8.06, 0.11, 48.09], [-0.39, 2.46, 47.42], [-5.09, 0.11, 47.4], [-3.37, 2.46, 46.69], [-7.1, 2.46, 45.66], [-1.02, 0.11, 45.38], [-4.75, 0.11, 44.35], [-3.03, 2.46, 43.64], [-7.73, 0.11, 43.62], [-0.05, 2.46, 42.9], [-5.73, 2.46, 41.87], [-2.4, 0.11, 41.59], [-8.07, 0.11, 40.57], [-0.39, 2.46, 39.85], [-5.09, 0.11, 39.83], [-3.37, 2.46, 39.11], [-7.1, 2.46, 38.08], [-1.02, 0.11, 37.81], [-4.75, 0.11, 36.78], [-3.03, 2.46, 36.06], [-7.75, 0.11, 36.06], [-0.09, 2.46, 35.32], [-5.8, 2.45, 34.5], [-2.49, 0.16, 33.95], [-8.29, 0.1, 32.95], [-0.51, 2.44, 32.13], [-5.25, 0.13, 32.52], [-3.47, 2.57, 31.56], [-6.85, 2.49, 31.31]], "relaxed_positions_A": [[-4.21, 2.01, 7.88], [-1.82, 2.8, 7.91], [-4.28, 4.34, 8.6], [-1.85, 0.48, 8.76], [-2.86, 2.91, 10.09], [-0.42, 1.94, 10.1], [-2.75, 0.43, 10.97], [-0.55, 4.15, 11.11], [-4.15, 1.79, 12.33], [-1.93, 2.77, 12.48], [-4.29, 4.29, 13.3], [-1.79, 0.56, 13.45], [-2.92, 2.92, 14.67], [-0.41, 1.94, 14.83], [-2.76, 0.41, 15.65], [-0.56, 4.14, 15.8], [-4.14, 1.79, 17.02], [-1.94, 2.76, 17.18], [-4.29, 4.29, 18.0], [-1.79, 0.56, 18.15], [-2.92, 2.92, 19.38], [-0.41, 1.94, 19.53], [-2.76, 0.41, 20.35], [-0.56, 4.14, 20.5], [-4.14, 1.79, 21.73], [-1.94, 2.76, 21.88], [-4.29, 4.29, 22.7], [-1.79, 0.56, 22.86], [-2.92, 2.92, 24.08], [-0.41, 1.94, 24.23], [-2.76, 0.41, 25.07], [-0.58, 4.14, 25.2], [-4.13, 1.78, 26.43], [-1.92, 2.76, 26.59], [-4.29, 4.3, 27.48], [-1.74, 0.56, 27.57], [-2.88, 2.83, 28.78], [-0.45, 1.92, 29.21], [-2.86, 0.38, 29.68], [-0.59, 4.2, 30.14], [-8.91, 2.01, 7.88], [-6.52, 2.8, 7.91], [-8.98, 4.34, 8.6], [-6.55, 0.48, 8.76], [-7.56, 2.91, 10.09], [-5.13, 1.94, 10.1], [-7.45, 0.43, 10.97], [-5.25, 4.15, 11.11], [-8.85, 1.79, 12.33], [-6.64, 2.77, 12.48], [-8.99, 4.29, 13.3], [-6.49, 0.56, 13.45], [-7.62, 2.92, 14.67], [-5.11, 1.94, 14.83], [-7.46, 0.41, 15.65], [-5.27, 4.14, 15.8], [-8.84, 1.79, 17.02], [-6.64, 2.76, 17.18], [-8.99, 4.29, 18.0], [-6.49, 0.56, 18.15], [-7.62, 2.92, 19.38], [-5.11, 1.94, 19.53], [-7.46, 0.41, 20.35], [-5.27, 4.14, 20.5], [-8.84, 1.79, 21.73], [-6.64, 2.76, 21.88], [-8.99, 4.29, 22.7], [-6.49, 0.56, 22.86], [-7.62, 2.92, 24.08], [-5.11, 1.94, 24.23], [-7.47, 0.41, 25.06], [-5.24, 4.14, 25.2], [-8.86, 1.78, 26.39], [-6.65, 2.78, 26.53], [-8.99, 4.28, 27.4], [-6.53, 0.57, 27.46], [-7.65, 2.83, 28.7], [-5.16, 2.03, 28.94], [-7.68, 0.38, 29.6], [-5.28, 4.42, 29.87], [-1.23, 0.16, 52.81], [-4.95, 0.16, 52.32], [-2.96, 2.51, 51.69], [-7.74, 0.16, 51.28], [-9.34, 2.51, 50.63], [-5.84, 2.51, 49.72], [-2.46, 0.16, 49.37], [-8.17, 0.16, 48.29], [-0.5, 2.51, 47.63], [-5.2, 0.16, 47.61], [-3.48, 2.51, 46.89], [-7.2, 2.51, 45.86], [-1.13, 0.16, 45.59], [-4.86, 0.16, 44.56], [-3.14, 2.51, 43.84], [-7.84, 0.16, 43.82], [-0.16, 2.51, 43.11], [-5.83, 2.51, 42.08], [-2.5, 0.16, 41.8], [-8.18, 0.16, 40.77], [-0.5, 2.51, 40.06], [-5.2, 0.16, 40.03], [-3.48, 2.51, 39.32], [-7.2, 2.51, 38.29], [-1.13, 0.16, 38.01], [-4.86, 0.16, 36.98], [-3.14, 2.51, 36.27], [-7.86, 0.17, 36.23], [-0.18, 2.53, 35.45], [-5.84, 2.49, 34.6], [-2.62, 0.19, 34.11], [-8.34, 0.21, 33.14], [-0.58, 2.61, 32.27], [-5.31, 0.15, 32.56], [-3.49, 2.58, 31.61], [-6.99, 2.57, 31.4]], "largest_force_eV_per_A": 0.033}, "notes_on_the_results": {"warnings": ["Alone, the slab of RuSi has states deep in its gap, as a face that isn't fully reconstructed does. Its bare levels, the dipole and the work may therefore be far from a real surface's, and so may the line-up where the crystals hardly bond.", "Ca₂Ge's bare levels, and so the dipole, are those of its partly filled plane, and may be far from a real surface's. So may the line-up, where the crystals hardly bond.", "The joined cell has next to no gap in r²SCAN, so the offsets depend on how the states there are filled.", "The comparison with measurements was made on an earlier build than this pair's runs, and wasn't repeated on theirs.", "The comparison with measurements had no search of the whole zone, and took every spin–orbit shift from r²SCAN, so it doesn't test how the edges of RuSi are found here."]}, "run_times": ["structure search with the learned potential PET-MAD and D3 (116 atoms): 254 s on 16 vCPUs (AMD EPYC).", "r²SCAN+rVV10 potentials and edges of a bulk crystal in our DFT code, 2 runs (8 to 12 atoms): 6 s each on 16 vCPUs (AMD EPYC).", "HSE06 band edges of a bulk crystal in our DFT code, 2 runs (8 to 12 atoms): 9 to 10 s each on 16 vCPUs (AMD EPYC).", "r²SCAN+rVV10 relaxation of a slab in our DFT code, 3 runs (36 to 116 atoms): 60 to 481 s each on 16 vCPUs (Intel Xeon).", "r²SCAN+rVV10 single point of a slab in our DFT code, 3 runs (36 to 116 atoms): 21 to 158 s each on 16 vCPUs (Intel Xeon).", "structure search with the learned potential PET-MAD and D3 (116 atoms): 202 s on 16 vCPUs (Intel Xeon).", "r²SCAN+rVV10 single point of a slab in our DFT code, 2 runs (116 atoms): 98 to 122 s each on 16 vCPUs (AMD EPYC, Intel Xeon).", "r²SCAN+rVV10 single point of a slab in our DFT code, 4 runs (36 to 80 atoms): 25 to 211 s each on 8 vCPUs (AMD EPYC, Intel Xeon).", "potentials and band edges of a bulk crystal in our DFT code, in r²SCAN+rVV10, 2 runs (8 to 12 atoms): 3 to 7 s each on 16 vCPUs (AMD EPYC).", "r²SCAN+rVV10 relaxation of a slab in our DFT code, 2 runs (80 to 116 atoms): 78 to 217 s each on 16 vCPUs (AMD EPYC, Intel Xeon).", "r²SCAN+rVV10 relaxation of a slab in our DFT code (36 atoms): 74 s on 8 vCPUs (Intel Xeon).", "HSE06 band edges of RuSi, at listed points and over the zone, in our DFT code (8 atoms): 16 s on 16 vCPUs (Intel Xeon).", "HSE06 band edges of RuSi over the zone, without and with spin–orbit coupling, each started from r²SCAN, in our DFT code (8 atoms): 74 s on 16 vCPUs (Intel Xeon).", "HSE06 band edges of Ca₂Ge, at listed points and over the zone, in our DFT code (12 atoms): 16 s on 16 vCPUs (Intel Xeon)."]}